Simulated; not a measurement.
{"formula": "RaSrY4O8", "space_group": "Pmc2_1", "property": "orbital make-up of the electronic states", "method": {"name": "r²SCAN, with Löwdin's projections of the states", "program": "our DFT code", "known_error": "In our tests on 61 crystals, our DFT code and VASP agreed within 0.05 eV on a centre and 1 point on a share nine times in ten, but another choice of orbitals often changes a share by 10 to 60% of itself, and typically moves a centre by 0.1 eV, or by 0.3 for an early metal's d and 0.7 for a metal's p."}, "notes": ["Our DFT code projects the states on free atoms' orbitals, made orthogonal by Löwdin's method, and our own script averages over energy, so counts and shares are approximate.", "A shell's centre is the mean energy of the middle 80% of its filled states, over all its element's atoms, and its marks are the means around their 10% and 90% points. Its count includes its share of the bonds, so a formally empty shell has one too.", "What a shell has below the lowest energy that is counted, as in the 2s bands of N, O and F, is left out, so its count can be short.", "Energies are from the valence-band top, and states are counted down to −12 eV. A shell may have gaps between its marks, so its centre is a mean and needn't be a level. Weight in a distant band can pull a mark far out, and the centre too.", "The shares of the highest filled and the lowest empty state are means over any states that are degenerate with them. Those within 0.3 eV can differ, since a flatter band nearby can outweigh that state.", "The rest of the states lies in shells that aren't named, such as most elements' outer s, or in no orbital, as between the atoms. Most metals' empty p shells aren't projected on, so their neighbours' counts and shares take in part of that weight.", "The empty d shells of Ra and Sr are projected on for the shares, and not for the counts.", "The d shells of Ra, Sr and Y are wide enough to take in part of the neighbours' states, so their weight in the filled states can be too high.", "The values leave out spin–orbit coupling.", "The remaining notes are on the crystal's structure and ground state.", "Nearly all the compounds of Ra from which the hull is built are copies of like elements' compounds, so a missing competing phase is likelier than usual.", "The gap in r²SCAN is typically 20 to 30% too narrow, by our tests."], "structure": {"cell": {"a": 3.445, "b": 12.111, "c": 10.337}, "sites": [["Ra", "2a", 0, 0.0995, 0], ["Sr", "2b", 0.5, 0.3986, 0.493], ["Y", "2a", 0, 0.146, 0.6704], ["Y", "2a", 0, 0.3641, 0.1701], ["Y", "2b", 0.5, 0.1464, 0.3261], ["Y", "2b", 0.5, 0.3675, 0.8195], ["O", "2a", 0, 0.0347, 0.2664], ["O", "2a", 0, 0.2749, 0.3694], ["O", "2a", 0, 0.3321, 0.6689], ["O", "2a", 0, 0.4224, 0.9567], ["O", "2b", 0.5, 0.0961, 0.5374], ["O", "2b", 0.5, 0.1825, 0.813], ["O", "2b", 0.5, 0.2374, 0.1325], ["O", "2b", 0.5, 0.4666, 0.2312]], "relaxed_in": "r²SCAN", "starting_structure": "a guess, made by putting other elements into another crystal's structure, with its cell estimated from like compounds, by learned potentials and a fit to DFT's volumes"}, "values": {"filled_shells": {"Y 4d": {"electrons_per_atom": 1.2, "centre_eV": -1.88, "lower_mark_eV": -2.6, "upper_mark_eV": -0.9}, "O 2p": {"electrons_per_atom": 5.1, "centre_eV": -1.29, "lower_mark_eV": -2.4, "upper_mark_eV": -0.4}}, "shares_within_0.3_eV_of_the_valence_band_top_percent": {"O 2p": 93, "Y 4d": 2, "Sr 4d": 1, "Ra 6d": 1, "the rest": 4}, "shares_within_0.3_eV_of_the_conduction_band_bottom_percent": {"Y 4d": 41, "Ra 6d": 37, "Sr 4d": 10, "O 2p": 7, "the rest": 5}, "shares_of_the_highest_filled_state_percent": {"O 2p": 94, "Y 4d": 1, "the rest": 4}, "shares_of_the_lowest_empty_state_percent": {"Y 4d": 41, "Ra 6d": 35, "Sr 4d": 12, "O 2p": 6, "the rest": 5}}, "ground_state": {"method": "r²SCAN", "program": "our DFT code", "energy_above_hull_meV_per_atom": 12, "magnetic_order": "none"}, "run_times": {"this_property": ["Our DFT code, r²SCAN single point with density of states, 2 runs (28 atoms, 63 k-points, 480-point k-mesh for the density of states): 3.1 to 11 min each on 16 vCPUs (Intel Xeon).", "Of these, the runs added for the analysis of the shells (methods run: r²SCAN) used 50 vCPU-minutes.", "Of these, the runs added for the analysis of the band edges (methods run: r²SCAN) used 2.9 vCPU-hours.", "A calculation may also rest on runs that weren't added for it."]}}